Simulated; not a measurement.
{"material": "Fm-3m MnO(100) on Fm-3m RbF(100)", "family": "junctions of semiconductors and insulators", "design": {"substrate": "RbF", "film": "MnO", "fit": 1}, "method": "One abrupt interface between two stoichiometric slabs in vacuum, at 0 K, with the film strained to the substrate. Indices are on the axes of each space group's standard setting. Each crystal was relaxed beforehand in r²SCAN+rVV10 in VASP. The learned potential PET-MAD ranked its faces and endings, and with D3 chose the arrangement, and but for magnetic metals and some other magnets set the film's thinning and inner displacements and each slab's far face, which DFT holds as they are. r²SCAN+rVV10 in our DFT code (PAW, 480 eV, dipole correction) relaxed up to 6 Å on each side of the interface, and the same atoms of each slab alone, for up to three pairs of endings. The values are those of the pair with the highest work of separation less the cost of its two cuts, which is the potential's less what the bare slabs gain in DFT. Band edges are those of the unstrained bulk crystals in HSE06, plus any spin–orbit shift from r²SCAN in VASP, lined up by the atoms' potentials in each slab's middle, and followed to the interface along any field there.", "check_against_measurements": {"summary": "The valence offsets were compared with published measurements on 103 pairs, whatever face was measured, and the conduction offsets on 40, many of them derived from measured gaps. They were 0.91 and 0.93 eV off (root mean square). Half of the valence offsets were within 0.38 eV, but 19 missed by over 1 eV, and the worst by 3.9 eV. Sorted afterwards, those with a face that is said to be made neutral by a partly filled plane, or with a warning of a field, did no better than predicting no change, and those with a gap of over 6 eV were about 1.2 eV off. The work and the dipole are unchecked. About a fifth of the library was added after this comparison: most of its magnets, ordered alloys and semimetals, every crystal of over 24 atoms, and those with Pr, Nd or a noble gas.", "properties": {"valence offset": {"bar": "missed, with a mean error in a change of 0.92 eV, against a bar of 0.35 and 1.76 for predicting no change", "least_change_taken_as_resolved": "0.95 eV"}, "conduction offset": {"bar": "missed, with a mean error in a change of 0.70 eV, against a bar of 0.35 and 1.42 for predicting no change", "least_change_taken_as_resolved": "0.95 eV"}}}, "known_limit": "Our DFT code often warns that a k-mesh, which is shifted off Γ, lacks the crystal's symmetry. For 107 bulk crystals with that warning, the HSE06 gaps were within 0.1 eV of VASP's. Its effect on the slabs is untested.", "warnings": ["HSE06 can miss a magnet's gap by over 1 eV. It makes those of iron(III)'s and chromium(III)'s oxides too wide, and those of manganese(II)'s compounds too narrow.", "Nothing tests how far the two crystals would react in time, or whether this interface could be grown. Other faces, endings or oxygen contents can give very different values."], "substrate": {"formula": "RbF", "space_group": "Fm-3m", "lattice_lengths_A": [5.588, 5.588, 5.588], "face": "(100)", "cells_in_the_ending": 1, "outer_planes_before_relaxing": "RbF, RbF at 2.8 Å", "on_the_relaxed_bare_face": "each element's outermost atom lies at a depth of 0.0 Å for Rb and 0.1 Å for F", "hse06_gap_eV": 7.74, "r2scan_rvv10_gap_without_spin_orbit_coupling_eV": 6.35, "spin_orbit_coupling_included": true, "bare_ionisation_energy_eV": 7.3, "bare_electron_affinity_eV": -0.44}, "film": {"formula": "MnO", "space_group": "Fm-3m", "lattice_lengths_A": [4.399, 4.399, 4.399], "face": "(100)", "cells_in_the_ending": 1, "outer_planes_before_relaxing": "Mn₂O₂, Mn₂O₂ at 2.2 Å", "on_the_relaxed_bare_face": "each element's outermost atom lies at a depth of 0.0 Å for O and 0.0 Å for Mn", "space_group_note": "The group is that without the spins. The cell was relaxed in a magnetic order of lower symmetry.", "note": "The lattice lengths are the unstrained crystal's, and the bare levels the strained film's.", "hse06_gap_eV": 3.01, "r2scan_rvv10_gap_without_spin_orbit_coupling_eV": 1.68, "spin_orbit_coupling_included": false, "bare_ionisation_energy_eV": 5.02, "bare_electron_affinity_eV": 2.01}, "fit": "4 cells of MnO(100) on 5 of RbF(100), with [010] along [01-3], in 78.1 Å² and 214 atoms; the film is strained by +1.5% and −0.5% in the plane and −0.5% along its normal", "values": {"valence_offset_eV": 3.47, "conduction_offset_eV": -1.26, "work_of_separation_J_per_m2": 0.39, "shortest_distance_across_A": 2.09, "interface_dipole_eV": 1.2, "alignment": "straddling (type I), with the lower conduction edge in MnO and the higher valence edge in MnO"}, "standard_errors": {}, "definitions": {"valence_offset_eV": "The film's valence edge less the substrate's.", "conduction_offset_eV": "The film's conduction edge less the substrate's.", "work_of_separation_J_per_m2": "The energy to part the interface into two relaxed slabs, with the film still strained.", "shortest_distance_across_A": "The shortest distance between an atom of the substrate and one of the film.", "interface_dipole_eV": "How far joining raises the film's levels against the substrate's, from where a common vacuum level puts them."}, "search": ["the learned potential PET-MAD, with D3's dispersion, relaxed 32 placings, and has a work of separation of 0.34 J/m² for this one", "RbF ends, before relaxing and in one cell of its face, in RbF, RbF at 2.8 Å", "MnO ends, before relaxing and in one cell of its face, in Mn₂O₂, Mn₂O₂ at 2.2 Å", "the potential has no spin, and was given Mg in place of Mn", "in the search, magnetic MnO kept its bulk's structure throughout"], "other_endings": [], "bonding": "shortest distance across 2.09 Å (Mn–F, the film's atom first); contacts within 1.17 times their covalent radii and 0.7 Å of both atoms' shortest: Mn–F 1.3 per nm² at 2.09 Å, O–Rb 5.1 per nm² at 3.12–3.13 Å, Mn–Rb 11.5 per nm² at 3.22–3.64 Å", "magnetism": ["bulk MnO is antiferromagnetic, with 4.4 µB on Mn, which came lowest from 3 collinear starts in VASP's r²SCAN before it was relaxed, by 50 meV for each magnetic atom; longer and non-collinear orders weren't tried, and the real crystal's may differ", "in our DFT code's spheres, which differ from VASP's, its magnetic atoms nearest the interface have 4.0 to 4.1 µB on Mn, against 4.1 µB on Mn at the bare face; inside the slab they have 4.2 µB on Mn", "MnO's cells are counted as magnetic ones, and its slab's moments needn't cancel", "with spins started as in the bulk, the joined cell has 0.0 µB, and its parts 0.0"], "moments_of_the_structures_atoms_bohr_magnetons": [-0.0, -0.0, -0.0, 0.0, -0.0, 0.0, 0.0, 0.0, -0.0, 0.0, 0.0, -0.0, -0.0, 0.04, -0.0, -0.0, -0.0, 0.0, -0.0, 0.0, -0.0, 0.0, 0.0, 0.0, 0.0, 0.0, 0.0, 0.0, -0.0, -0.0, -0.0, 0.0, -0.0, 0.0, -0.0, 0.0, 0.0, -0.0, -0.0, 0.0, 0.01, -0.0, 0.0, -0.0, -0.0, 0.0, -0.0, 0.0, -0.0, 0.0, 0.0, -0.0, -0.0, 0.0, 0.0, -0.0, -0.0, -0.0, -0.0, 0.0, -0.0, 0.0, -0.0, 0.0, -0.0, 0.0, 0.0, -0.0, -0.0, 0.0, 4.16, 0.04, -4.16, -0.04, 4.15, -0.01, -4.15, 0.01, 4.15, 0.0, -4.15, -0.0, 4.15, -0.0, -4.15, 0.0, 4.15, 0.0, -4.15, 0.0, 4.15, -0.0, -4.15, -0.0, 4.14, 0.0, -4.15, 0.0, 4.13, 0.02, -4.15, -0.02, 4.1, -0.04, -4.07, 0.04, 4.16, 0.04, -4.16, -0.04, 4.15, -0.01, -4.15, 0.01, 4.15, 0.0, -4.15, -0.0, 4.15, -0.0, -4.15, 0.0, 4.15, 0.0, -4.15, 0.0, 4.15, 0.0, -4.15, -0.0, 4.15, 0.0, -4.11, 0.0, 4.13, 0.02, -4.15, -0.02, 4.13, -0.04, -4.11, 0.03, 4.16, 0.04, -4.16, -0.04, 4.15, -0.01, -4.15, 0.01, 4.15, 0.0, -4.15, -0.0, 4.15, -0.0, -4.15, 0.0, 4.15, -0.0, -4.15, -0.0, 4.15, -0.0, -4.15, -0.0, 4.14, -0.0, -4.15, 0.0, 4.13, 0.02, -4.12, -0.02, 4.1, -0.04, -4.08, 0.03, 4.16, 0.04, -4.16, -0.04, 4.15, -0.01, -4.15, 0.01, 4.15, 0.0, -4.15, -0.0, 4.15, -0.0, -4.15, 0.0, 4.15, 0.0, -4.15, -0.0, 4.15, -0.0, -4.15, -0.0, 4.15, -0.0, -4.16, -0.0, 4.13, -0.01, -4.12, -0.02, 4.03, -0.03, -4.1, 0.04], "structure": {"cell_A": [[3.951, 7.903, 0.0], [-7.903, 3.951, 0.0], [0.0, 0.0, 50.4]], "symbols": "Rb F Rb F Rb F Rb F Rb F Rb F Rb F Rb F Rb F Rb F Rb F Rb F Rb F Rb F Rb F Rb F Rb F Rb F Rb F Rb F Rb F Rb F Rb F Rb F Rb F Rb F Rb F Rb F Rb F Rb F Rb F Rb F Rb F Rb F Rb F Mn O Mn O Mn O Mn O Mn O Mn O Mn O Mn O Mn O Mn O Mn O Mn O Mn O Mn O Mn O Mn O Mn O Mn O Mn O Mn O Mn O Mn O Mn O Mn O Mn O Mn O Mn O Mn O Mn O Mn O Mn O Mn O Mn O Mn O Mn O Mn O Mn O Mn O Mn O Mn O Mn O Mn O Mn O Mn O Mn O Mn O Mn O Mn O Mn O Mn O Mn O Mn O Mn O Mn O Mn O Mn O Mn O Mn O Mn O Mn O Mn O Mn O Mn O Mn O Mn O Mn O Mn O Mn O Mn O Mn O Mn O Mn O", "substrate_atoms": 70, "positions_from_the_learned_potential_A": [[0.0, 7.9, 6.54], [-1.98, 5.93, 6.59], [-1.97, 5.94, 9.34], [-3.95, 7.91, 9.31], [-3.95, 3.95, 12.14], [-1.98, 5.93, 12.14], [-1.98, 5.93, 14.93], [-0.0, 3.95, 14.93], [-3.95, 3.95, 17.73], [-1.98, 5.93, 17.73], [-1.97, 5.91, 20.46], [-3.91, 3.97, 20.57], [-3.87, 3.89, 23.32], [-1.93, 5.89, 24.23], [-3.95, 3.95, 6.54], [-1.98, 9.88, 6.59], [-1.97, 9.89, 9.34], [0.0, 0.0, 9.31], [-3.95, 7.9, 12.14], [-1.98, 9.88, 12.14], [-1.98, 9.88, 14.93], [-0.0, 7.9, 14.93], [-3.95, 7.9, 17.73], [-1.98, 9.88, 17.73], [-1.96, 9.87, 20.51], [-3.91, 7.85, 20.57], [-3.94, 7.81, 23.32], [-2.0, 9.76, 23.29], [-3.95, 7.9, 6.54], [-5.93, 5.93, 6.59], [-5.92, 5.94, 9.34], [0.0, 3.96, 9.31], [0.0, 0.0, 12.14], [-5.93, 5.93, 12.14], [-5.93, 5.93, 14.93], [-3.95, 3.95, 14.93], [0.0, 0.0, 17.73], [-5.93, 5.93, 17.73], [-5.93, 5.92, 20.5], [-3.94, 11.84, 20.55], [-3.93, 11.82, 23.24], [-5.82, 5.84, 23.27], [0.0, 0.0, 6.54], [1.98, 5.93, 6.59], [1.99, 5.94, 9.34], [0.0, 7.91, 9.31], [0.0, 3.95, 12.14], [1.98, 5.93, 12.14], [1.98, 5.93, 14.93], [-3.95, 7.9, 14.93], [0.0, 3.95, 17.73], [1.98, 5.93, 17.73], [2.01, 5.9, 20.51], [-0.02, 3.98, 20.57], [0.06, 3.97, 23.33], [1.93, 5.94, 23.29], [0.0, 3.95, 6.54], [-1.98, 1.98, 6.59], [-1.97, 1.98, 9.34], [-3.95, 3.96, 9.31], [0.0, 7.9, 12.14], [-1.98, 1.98, 12.14], [-1.98, 1.98, 14.93], [3.95, 7.9, 14.93], [0.0, 7.9, 17.73], [-1.98, 1.98, 17.73], [-1.97, 1.94, 20.51], [-0.02, 7.85, 20.57], [-0.03, 7.89, 23.33], [-1.9, 2.02, 23.28], [-1.41, 2.76, 43.86], [-1.41, 7.7, 43.86], [-0.43, 9.68, 43.86], [1.55, 8.69, 43.86], [-1.35, 7.72, 41.67], [-0.37, 9.7, 41.67], [1.61, 8.71, 41.67], [-1.35, 2.78, 41.67], [-0.31, 9.72, 39.49], [1.67, 8.73, 39.49], [-1.29, 2.8, 39.49], [-1.29, 7.74, 39.49], [1.73, 8.75, 37.3], [-1.23, 2.82, 37.3], [-1.23, 7.76, 37.3], [-0.24, 9.74, 37.3], [-1.17, 2.84, 35.11], [-1.17, 7.78, 35.11], [-0.18, 9.76, 35.11], [1.79, 8.77, 35.11], [-1.11, 7.8, 32.92], [-0.12, 9.78, 32.92], [1.85, 8.79, 32.92], [-1.11, 2.86, 32.92], [-0.06, 9.8, 30.74], [1.91, 8.81, 30.74], [-1.05, 2.88, 30.74], [-1.05, 7.82, 30.74], [1.97, 8.83, 28.55], [-0.99, 2.9, 28.55], [-0.99, 7.84, 28.55], [-0.0, 9.82, 28.55], [-2.91, 8.85, 26.36], [-0.93, 7.86, 26.36], [0.06, 9.84, 26.36], [2.03, 8.85, 26.36], [3.53, 7.7, 43.86], [-0.43, 4.74, 43.86], [0.56, 6.71, 43.86], [2.54, 5.72, 43.86], [-0.37, 4.76, 41.67], [0.62, 6.73, 41.67], [2.6, 5.74, 41.67], [3.59, 7.72, 41.67], [0.68, 6.75, 39.49], [2.66, 5.77, 39.49], [3.65, 7.74, 39.49], [-0.31, 4.78, 39.49], [2.72, 5.79, 37.3], [3.71, 7.76, 37.3], [-0.24, 4.8, 37.3], [0.74, 6.77, 37.3], [3.77, 7.78, 35.11], [-0.18, 4.82, 35.11], [0.8, 6.79, 35.11], [2.78, 5.81, 35.11], [-0.12, 4.84, 32.92], [0.86, 6.81, 32.92], [2.84, 5.83, 32.92], [3.83, 7.8, 32.92], [0.92, 6.83, 30.74], [2.9, 5.85, 30.74], [3.89, 7.82, 30.74], [-0.06, 4.86, 30.74], [-4.94, 9.82, 28.55], [-3.95, 11.79, 28.55], [-0.0, 4.88, 28.55], [0.98, 6.85, 28.55], [-1.92, 5.89, 26.36], [0.06, 4.9, 26.36], [1.05, 6.87, 26.36], [-4.88, 9.84, 26.36], [-3.39, 8.69, 43.86], [0.56, 1.77, 43.86], [1.55, 3.75, 43.86], [-4.38, 6.71, 43.86], [0.62, 1.79, 41.67], [1.61, 3.77, 41.67], [-4.32, 6.73, 41.67], [-3.33, 8.71, 41.67], [1.67, 3.79, 39.49], [-4.26, 6.75, 39.49], [-3.27, 8.73, 39.49], [0.68, 1.81, 39.49], [-4.2, 6.77, 37.3], [-3.21, 8.75, 37.3], [0.74, 1.83, 37.3], [1.73, 3.81, 37.3], [-3.15, 8.77, 35.11], [0.8, 1.85, 35.11], [1.79, 3.83, 35.11], [-4.14, 6.79, 35.11], [0.86, 1.87, 32.92], [1.85, 3.85, 32.92], [-4.08, 6.81, 32.92], [-3.09, 8.79, 32.92], [1.91, 3.87, 30.74], [-4.02, 6.83, 30.74], [-3.03, 8.81, 30.74], [0.92, 1.89, 30.74], [-3.95, 6.85, 28.55], [-2.97, 8.83, 28.55], [-6.92, 5.87, 28.55], [-5.93, 7.84, 28.55], [-0.93, 2.92, 26.36], [-6.86, 5.89, 26.36], [-5.87, 7.86, 26.36], [-3.89, 6.87, 26.36], [-2.4, 5.72, 43.86], [-2.4, 10.66, 43.86], [-5.37, 4.74, 43.86], [-3.39, 3.75, 43.86], [-2.34, 10.68, 41.67], [-5.31, 4.76, 41.67], [-3.33, 3.77, 41.67], [-2.34, 5.74, 41.67], [-5.24, 4.78, 39.49], [-3.27, 3.79, 39.49], [-2.28, 5.77, 39.49], [-2.28, 10.7, 39.49], [-3.21, 3.81, 37.3], [-2.22, 5.79, 37.3], [-2.22, 10.72, 37.3], [-5.18, 4.8, 37.3], [-2.16, 5.81, 35.11], [-2.16, 10.74, 35.11], [-5.12, 4.82, 35.11], [-3.15, 3.83, 35.11], [-2.1, 10.76, 32.92], [-5.06, 4.84, 32.92], [-3.09, 3.85, 32.92], [-2.1, 5.83, 32.92], [-5.0, 4.86, 30.74], [-3.03, 3.87, 30.74], [-2.04, 5.85, 30.74], [-2.04, 10.78, 30.74], [-2.97, 3.89, 28.55], [-1.98, 5.87, 28.55], [-1.98, 10.81, 28.55], [-4.94, 4.88, 28.55], [-3.89, 11.81, 26.36], [-1.92, 10.83, 26.36], [-4.88, 4.9, 26.36], [-2.91, 3.91, 26.36]], "relaxed_positions_A": [[0.0, 7.9, 6.54], [-1.98, 5.93, 6.59], [-1.97, 5.94, 9.34], [-3.95, 7.91, 9.31], [-3.95, 3.95, 12.14], [-1.98, 5.93, 12.14], [-1.98, 5.93, 14.93], [0.0, 3.95, 14.93], [-3.95, 3.95, 17.73], [-1.98, 5.93, 17.73], [-1.96, 5.91, 20.53], [-3.91, 3.96, 20.55], [-3.93, 3.86, 23.36], [-1.94, 5.89, 24.0], [-3.95, 3.95, 6.54], [-1.98, 9.88, 6.59], [-1.97, 9.89, 9.34], [0.0, 0.0, 9.31], [-3.95, 7.9, 12.14], [-1.98, 9.88, 12.14], [-1.98, 9.88, 14.93], [0.0, 7.9, 14.93], [-3.95, 7.9, 17.73], [-1.98, 9.88, 17.73], [-1.96, 9.88, 20.51], [-3.91, 7.86, 20.55], [-3.99, 7.88, 23.36], [-1.99, 9.78, 23.22], [-3.95, 7.9, 6.54], [-5.93, 5.93, 6.59], [-5.92, 5.94, 9.34], [0.0, 3.96, 9.31], [0.0, 0.0, 12.14], [-5.93, 5.93, 12.14], [-5.93, 5.93, 14.93], [-3.95, 3.95, 14.93], [0.0, 0.0, 17.73], [-5.93, 5.93, 17.73], [-5.93, 5.92, 20.51], [-3.94, 11.84, 20.51], [-3.93, 11.83, 23.29], [-5.84, 5.86, 23.21], [0.0, 0.0, 6.54], [1.98, 5.93, 6.59], [1.99, 5.94, 9.34], [0.0, 7.91, 9.31], [0.0, 3.95, 12.14], [1.98, 5.93, 12.14], [1.98, 5.93, 14.93], [-3.95, 7.9, 14.93], [0.0, 3.95, 17.73], [1.98, 5.93, 17.73], [2.0, 5.91, 20.51], [-0.02, 3.96, 20.54], [0.09, 3.92, 23.35], [1.94, 5.94, 23.23], [0.0, 3.95, 6.54], [-1.98, 1.98, 6.59], [-1.97, 1.98, 9.34], [-3.95, 3.96, 9.31], [0.0, 7.9, 12.14], [-1.98, 1.98, 12.14], [-1.98, 1.98, 14.93], [3.95, 7.9, 14.93], [0.0, 7.9, 17.73], [-1.98, 1.98, 17.73], [-1.97, 1.95, 20.51], [-0.02, 7.86, 20.55], [0.03, 7.94, 23.36], [-1.91, 2.01, 23.22], [-1.42, 2.76, 43.86], [-1.42, 7.7, 43.86], [-0.43, 9.68, 43.86], [1.55, 8.69, 43.86], [-1.36, 7.72, 41.67], [-0.37, 9.7, 41.67], [1.61, 8.71, 41.67], [-1.36, 2.78, 41.67], [-0.31, 9.72, 39.49], [1.67, 8.73, 39.49], [-1.29, 2.8, 39.49], [-1.29, 7.74, 39.49], [1.73, 8.75, 37.3], [-1.23, 2.82, 37.3], [-1.23, 7.76, 37.3], [-0.25, 9.74, 37.3], [-1.17, 2.84, 35.11], [-1.17, 7.78, 35.11], [-0.19, 9.76, 35.11], [1.79, 8.77, 35.11], [-1.11, 7.8, 32.92], [-0.13, 9.78, 32.92], [1.85, 8.79, 32.92], [-1.11, 2.86, 32.92], [-0.06, 9.8, 30.74], [1.91, 8.81, 30.74], [-1.06, 2.89, 30.74], [-1.05, 7.82, 30.73], [1.95, 8.82, 28.57], [-1.01, 2.9, 28.55], [-1.0, 7.81, 28.51], [-0.01, 9.81, 28.56], [-2.85, 8.91, 26.41], [-0.91, 7.91, 26.33], [0.07, 9.84, 26.43], [2.03, 8.79, 26.41], [3.52, 7.7, 43.86], [-0.43, 4.74, 43.86], [0.56, 6.71, 43.86], [2.54, 5.72, 43.86], [-0.37, 4.76, 41.67], [0.62, 6.73, 41.67], [2.6, 5.74, 41.67], [3.58, 7.72, 41.67], [0.68, 6.75, 39.49], [2.66, 5.76, 39.49], [3.64, 7.74, 39.49], [-0.31, 4.78, 39.49], [2.72, 5.79, 37.3], [3.7, 7.76, 37.3], [-0.25, 4.8, 37.3], [0.74, 6.77, 37.3], [3.77, 7.78, 35.11], [-0.19, 4.82, 35.11], [0.8, 6.79, 35.11], [2.78, 5.81, 35.11], [-0.13, 4.84, 32.92], [0.86, 6.81, 32.92], [2.84, 5.83, 32.92], [3.83, 7.8, 32.92], [0.91, 6.83, 30.74], [2.9, 5.84, 30.74], [3.89, 7.82, 30.75], [-0.07, 4.86, 30.73], [-4.94, 9.8, 28.57], [-3.96, 11.79, 28.61], [-0.04, 4.88, 28.51], [0.98, 6.84, 28.55], [-1.91, 5.89, 26.09], [0.1, 4.88, 26.33], [1.11, 6.84, 26.4], [-4.83, 9.84, 26.41], [-3.39, 8.69, 43.86], [0.56, 1.77, 43.86], [1.55, 3.75, 43.86], [-4.38, 6.71, 43.86], [0.62, 1.79, 41.67], [1.61, 3.77, 41.67], [-4.32, 6.73, 41.67], [-3.33, 8.71, 41.67], [1.67, 3.79, 39.49], [-4.26, 6.75, 39.49], [-3.27, 8.73, 39.49], [0.68, 1.81, 39.49], [-4.2, 6.77, 37.3], [-3.21, 8.75, 37.3], [0.74, 1.83, 37.3], [1.73, 3.81, 37.3], [-3.15, 8.77, 35.11], [0.8, 1.85, 35.11], [1.79, 3.83, 35.11], [-4.14, 6.79, 35.11], [0.86, 1.87, 32.92], [1.85, 3.85, 32.92], [-4.08, 6.81, 32.92], [-3.09, 8.79, 32.92], [1.91, 3.87, 30.73], [-4.01, 6.84, 30.73], [-3.02, 8.8, 30.74], [0.92, 1.9, 30.74], [-3.92, 6.85, 28.5], [-2.95, 8.83, 28.55], [-6.93, 5.88, 28.57], [-5.94, 7.84, 28.56], [-0.97, 2.88, 26.41], [-6.92, 5.88, 26.41], [-5.86, 7.87, 26.43], [-3.96, 6.89, 26.33], [-2.4, 5.72, 43.86], [-2.4, 10.66, 43.86], [-5.37, 4.74, 43.86], [-3.39, 3.75, 43.86], [-2.34, 10.68, 41.67], [-5.31, 4.76, 41.67], [-3.33, 3.77, 41.67], [-2.34, 5.74, 41.67], [-5.25, 4.78, 39.49], [-3.27, 3.79, 39.49], [-2.28, 5.76, 39.49], [-2.28, 10.7, 39.49], [-3.21, 3.81, 37.3], [-2.22, 5.79, 37.3], [-2.22, 10.72, 37.3], [-5.19, 4.8, 37.3], [-2.16, 5.81, 35.11], [-2.16, 10.74, 35.11], [-5.13, 4.82, 35.11], [-3.15, 3.83, 35.11], [-2.1, 10.76, 32.92], [-5.06, 4.84, 32.92], [-3.09, 3.85, 32.92], [-2.1, 5.83, 32.92], [-4.99, 4.87, 30.74], [-3.03, 3.87, 30.73], [-2.04, 5.85, 30.73], [-2.03, 10.79, 30.74], [-2.96, 3.93, 28.51], [-1.99, 5.86, 28.51], [-1.97, 10.81, 28.57], [-4.94, 4.89, 28.55], [-3.88, 11.82, 26.51], [-1.93, 10.88, 26.41], [-4.92, 4.94, 26.41], [-2.94, 3.85, 26.33]], "largest_force_eV_per_A": 0.036}, "run_times": ["structure search with the learned potential PET-MAD and D3 (214 atoms): 139 s on 16 vCPUs (Intel Xeon).", "r²SCAN+rVV10 potentials and edges of a bulk crystal in our DFT code, 2 runs (2 to 4 atoms): 5 to 7 s each on 16 vCPUs (AMD EPYC).", "HSE06 band edges of a bulk crystal in our DFT code, 2 runs (2 to 4 atoms): 4 to 9 s each on 16 vCPUs (AMD EPYC).", "r²SCAN+rVV10 relaxation of a slab in our DFT code, 3 runs (70 to 214 atoms): 28 to 1,366 s each on 16 vCPUs (AMD EPYC, Intel Xeon).", "r²SCAN+rVV10 single point of a slab in our DFT code, 3 runs (70 to 214 atoms): 24 to 522 s each on 16 vCPUs (Intel Xeon)."]}